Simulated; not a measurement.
{"formula": "Ca2B5", "space_group": "C2/c", "property": "Bader charges", "method": {"name": "r²SCAN, with Bader's analysis of the density", "program": "our DFT code", "known_error": "In our tests on over 100 crystals, our DFT code's and VASP's mean charges of an element differed by 0.01 e in the median, and by about 0.3 e at most, in perchlorates, where our DFT code's match a calculation with all the electrons."}, "notes": ["Sites are numbered by element in the order of the structure's list, and are given only where an element's atoms differ by 0.05 e or more.", "A Bader charge is not an oxidation state: in a salt it's usually smaller, and in an alloy it also counts how the atoms share the space.", "Our own script averages the atoms' charges, and gives any maximum of the density on a bond between two like atoms of a non-metal or metalloid to those atoms.", "Electrons between the atoms, as in an electride, count as an atom's unless the density has a maximum there."], "values": {"mean_charges_e": {"Ca": 1.35, "B": -0.54}, "charges_of_unlike_sites_e": {"B1": -1.02, "B2": -0.34, "B3": -0.43, "B4": -0.46, "B5": -0.45}, "mean_basin_volumes_Å3": {"Ca": 14.4, "B": 12.6}}, "structure": {"cell": {"a": 15.102, "b": 7.187, "c": 7.21, "beta": 109.92}, "sites": [["Ca", "8f", 0.118, 0.0568, 0.2134], ["Ca", "8f", 0.1182, 0.4324, 0.5931], ["B", "8f", 0.0445, 0.248, 0.8436], ["B", "8f", 0.1624, 0.2495, 0.9403], ["B", "8f", 0.2495, 0.1621, 0.5878], ["B", "8f", 0.2496, 0.2872, 0.1733], ["B", "8f", 0.2502, 0.4237, 0.963]], "relaxed_in": "r²SCAN", "starting_structure": "a guess, made by putting other elements into another crystal's structure, and relaxing or resizing it with learned potentials"}, "ground_state": {"method": "r²SCAN", "program": "our DFT code", "energy_above_hull_meV_per_atom": 13, "magnetic_order": "none"}, "run_times": {"this_property": ["Our DFT code, r²SCAN single point with Bader charges (28 atoms, 245 k-points): 23 s on 16 vCPUs (AMD EPYC)."]}}